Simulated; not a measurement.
{"property": "how strain changes a point defect's energies", "host": "silicon", "formula": "Si", "defect": "Se on a site of Si paired with an interstitial O", "symbol": "Se_Si–O_i", "method": "Plane-wave PAW DFT, in a supercell of 256 sites with one k-point away from Γ, Gaussian smearing of 0.01 eV and no symmetry, at 0 K and without vibrations, dispersion or spin–orbit coupling. Each charge starts from its own lowest site, structure and spin, which a search of many sites, rebonded shapes and random moves had found in r²SCAN and HSE06, without strain and with an older build. HSE06 relaxed the atoms to 0.005 eV/Å without strain, and to 0.01 at each strain of the series. DD-r²SCAN and r²SCAN each moved the atoms again, without strain. Each method has its own lattice and elastic constants, and its cutoff's middle is 510 eV in HSE06, 570 eV in DD-r²SCAN and 570 eV in r²SCAN. DD-r²SCAN is a dielectric-dependent global hybrid on r²SCAN, whose 8.5% of exact exchange is the inverse of r²SCAN's optical permittivity. G₀W₀ gives only the slope of the host's gap, on r²SCAN's orbitals and lattice and among 6×6×6 k-points, and warned that its gap or screening isn't converged. Each relaxed cell was searched for lower electronic states, with an open shell's net spin held. A strained one starts from the unstrained structure and magnetic order, so another form may come lower under strain. Dipoles come from the stress less the perfect supercell's, averaged over the defect's own symmetry. Charged formation energies have Kumagai and Oba's correction, with r²SCAN's static permittivity and its slope in the strain. Their dipoles take the band edge's own slope, in place of the program's estimated offset.", "known_error": "Against measurements, and as a share of their mean size, HSE06 missed the volumes of 12 dopants in Si, Ge, GaAs and diamond by 20% on average, the pressure shifts of 16 levels in Si, Ge, GaAs and InP by 19%, and the traceless dipoles of 6 defects in Si and diamond by 26%, with every clear sign right. Most of those levels' shifts are largely the band's own. No other host was checked, and so no oxide or nitride.", "definitions": "Strain and stress are positive in tension. The conventional cell's a lies along x and its b in the plane of x and y, and tensors are listed as xx, yy, zz, yz, xz and xy. The elastic dipole is minus the formation energy's slope in the strain, with the atoms' chemical potentials fixed. The relaxation volume is that energy's slope in the pressure, where 1 Å³ is 6.24 meV/GPa. It's the crystal's change of volume at a fixed number of sites. An atom's listed neighbours are only its nearest, and may leave out bonds that are over about a tenth longer. A charged defect's values depend on where its electrons go, and have the Fermi level tied to the valence band's top unless they name the conduction band. Where a strain splits either edge, dipoles and slopes take its mean, while the series takes the highest valence state and the lowest conduction one. Under biaxial strain the crystal is a film on the named plane with a free face, and under uniaxial stress a bar along the named direction with free sides, both by linear elasticity. Slopes are for the printed orientation under each equivalent plane or direction. The series takes at each sign the one that lowers the energy most, as if the defect could turn. Each charge is oriented and turned by itself, so the difference of two charges' printed slopes needn't be a level's.", "notes": [], "host_crystal": {"space_group": "Fd-3m", "a_b_c_Å": {"HSE06": [5.439, 5.439, 5.439], "DD-r²SCAN": [5.438, 5.438, 5.438], "r²SCAN": [5.444, 5.444, 5.444]}, "volume_per_atom_Å3": {"HSE06": 20.11, "DD-r²SCAN": 20.1, "r²SCAN": 20.17}, "bulk_modulus_GPa": {"HSE06": 98, "DD-r²SCAN": 99, "r²SCAN": 97}, "elastic_constants_in_HSE06_GPa": {"C11": 169, "C12": 63, "C44": 81}, "band_gap_eV": {"HSE06": 1.14, "DD-r²SCAN": 1.13, "r²SCAN": 0.77}, "gap_under_pressure_meV_per_GPa": {"HSE06": -17.8, "DD-r²SCAN": -17.0, "r²SCAN": -17.7, "G₀W₀": -15.4}, "dipole_to_add_per_unit_charge_for_the_conduction_band_in_HSE06_eV": [-1.7, -1.7, -1.7, 0.0, 0.0, 0.0]}, "states": [{"charge": 2, "net_spin_μB": 0, "structure_in_HSE06": {"point_group_within_0.04_Å": "m", "in_words": "One O lies between the sites, with 2 Si at 1.59 to 1.64 Å. One Se has 4 Si at 2.43 to 2.52 Å and 1 O at 2.91 Å, and lies 0.19 Å from a site of Si, which in the perfect crystal has 4 neighbours at a mean 2.35 Å. The host's other largest moves are Si by 0.41 Å and Si by 0.41 Å.", "nearest_atoms_Å": ["Se 1.02 0.21 -1.02", "O -1.02 -0.21 1.02", "Si -0.30 -1.43 0.30", "Si -2.06 0.52 2.06", "Si 2.41 -1.22 -2.41", "Si 2.32 1.69 0.55", "Si -0.55 1.69 -2.32"]}, "Bader_charges_and_volumes_in_HSE06": "O -1.73 e and 15.8 Å³; Se -1.08 e and 28.3 Å³", "elastic_dipole_eV": {"HSE06": [10.2, 10.6, 10.2, 4.9, -4.2, -4.9], "DD-r²SCAN": [10.2, 10.7, 10.2, 5.0, -4.3, -5.0], "r²SCAN": [10.2, 10.7, 10.2, 5.0, -4.2, -5.0]}, "relaxation_volume_Å3": {"HSE06": 16.9, "DD-r²SCAN": 16.8, "r²SCAN": 17.1}, "relaxation_volume_with_the_Fermi_level_at_the_conduction_band_Å3": {"HSE06": 11.2, "DD-r²SCAN": 11.4, "r²SCAN": 11.5}, "slopes_of_the_formation_energy": {"meV_per_%_of_biaxial_strain": {"(0 0 1), (1 0 0)": {"HSE06": -132, "DD-r²SCAN": -134, "r²SCAN": -134}, "(0 1 0)": {"HSE06": -125, "DD-r²SCAN": -126, "r²SCAN": -126}}, "meV_per_%_of_strain_under_uniaxial_stress": {"[1 1 0], [0 1 -1]": {"HSE06": -10, "DD-r²SCAN": -9, "r²SCAN": -10}, "[1 -1 0], [0 1 1]": {"HSE06": -114, "DD-r²SCAN": -116, "r²SCAN": -116}, "[1 0 -1]": {"HSE06": -103, "DD-r²SCAN": -105, "r²SCAN": -104}, "[1 0 1]": {"HSE06": -14, "DD-r²SCAN": -13, "r²SCAN": -14}}}}, {"charge": 1, "net_spin_μB": 1, "structure_in_HSE06": {"point_group_within_0.04_Å": "m", "in_words": "One Se has 4 Si at 2.42 to 2.58 Å and 1 O at 2.87 Å, and lies 0.20 Å from a site of Si, which in the perfect crystal has 4 neighbours at a mean 2.35 Å. One O lies between the sites, with 2 Si at 1.60 to 1.63 Å. The host's other largest moves are Si by 0.43 Å and Si by 0.38 Å. The largest moments, in μB, are 0.14 on Si and 0.13 on Si.", "nearest_atoms_Å": ["O 1.00 0.19 -1.01", "Se -1.00 -0.19 1.01", "Si 0.29 1.43 -0.29", "Si 2.05 -0.51 -2.05", "Si -2.38 1.25 2.38", "Si -2.34 -1.71 -0.60", "Si 0.60 -1.71 2.34"]}, "Bader_charges_and_volumes_in_HSE06": "Se -0.98 e and 27.9 Å³; O -1.73 e and 15.8 Å³", "elastic_dipole_eV": {"HSE06": [9.5, 11.2, 9.5, 4.4, -2.6, -4.4], "DD-r²SCAN": [9.7, 11.3, 9.7, 4.6, -2.6, -4.6], "r²SCAN": [9.5, 11.2, 9.5, 4.5, -2.6, -4.5]}, "relaxation_volume_Å3": {"HSE06": 16.5, "DD-r²SCAN": 16.5, "r²SCAN": 16.7}, "relaxation_volume_with_the_Fermi_level_at_the_conduction_band_Å3": {"HSE06": 13.6, "DD-r²SCAN": 13.8, "r²SCAN": 13.8}, "slopes_of_the_formation_energy": {"meV_per_%_of_biaxial_strain": {"(0 0 1), (1 0 0)": {"HSE06": -137, "DD-r²SCAN": -139, "r²SCAN": -138}, "(0 1 0)": {"HSE06": -107, "DD-r²SCAN": -110, "r²SCAN": -107}}, "meV_per_%_of_strain_under_uniaxial_stress": {"[1 1 0], [0 1 -1]": {"HSE06": -17, "DD-r²SCAN": -16, "r²SCAN": -17}, "[1 -1 0], [0 1 1]": {"HSE06": -111, "DD-r²SCAN": -114, "r²SCAN": -112}, "[1 0 -1]": {"HSE06": -77, "DD-r²SCAN": -79, "r²SCAN": -78}, "[1 0 1]": {"HSE06": -23, "DD-r²SCAN": -24, "r²SCAN": -23}}}}, {"charge": 0, "net_spin_μB": 0, "structure_in_HSE06": {"point_group_within_0.04_Å": "m", "in_words": "One Se has 2 Si at 2.42 to 2.44 Å, 2 Si at 2.61 Å and 1 O at 2.84 Å, and lies 0.20 Å from a site of Si, which in the perfect crystal has 4 neighbours at a mean 2.35 Å. One O lies between the sites, with 2 Si at 1.61 to 1.63 Å. The host's other largest moves are Si by 0.45 Å and Si by 0.36 Å.", "nearest_atoms_Å": ["O 1.00 0.18 -1.00", "Se -1.00 -0.18 1.00", "Si 0.29 1.45 -0.29", "Si 2.04 -0.49 -2.04", "Si -2.36 1.27 2.36", "Si 0.62 -1.72 2.35", "Si -2.35 -1.72 -0.62"]}, "elastic_dipole_eV": {"HSE06": [8.0, 11.4, 8.0, 3.5, -1.5, -3.5], "DD-r²SCAN": [8.1, 11.5, 8.1, 3.7, -1.5, -3.7], "r²SCAN": [7.9, 11.3, 7.9, 3.6, -1.5, -3.6]}, "relaxation_volume_Å3": {"HSE06": 15.0, "DD-r²SCAN": 15.0, "r²SCAN": 15.0}, "slopes_of_the_formation_energy": {"meV_per_%_of_biaxial_strain": {"(0 0 1), (1 0 0)": {"HSE06": -135, "DD-r²SCAN": -137, "r²SCAN": -134}, "(0 1 0)": {"HSE06": -76, "DD-r²SCAN": -78, "r²SCAN": -75}}, "meV_per_%_of_strain_under_uniaxial_stress": {"[1 1 0], [0 1 -1]": {"HSE06": -25, "DD-r²SCAN": -24, "r²SCAN": -24}, "[1 -1 0], [0 1 1]": {"HSE06": -101, "DD-r²SCAN": -104, "r²SCAN": -101}, "[1 0 -1]": {"HSE06": -51, "DD-r²SCAN": -52, "r²SCAN": -51}, "[1 0 1]": {"HSE06": -20, "DD-r²SCAN": -21, "r²SCAN": -19}}}}], "levels": [{"transition": "(+2/+1)", "above_the_valence_band_eV": {"HSE06": 0.58, "DD-r²SCAN": 0.49, "r²SCAN": 0.25}, "growth_of_its_distance_from_the_valence_band_meV_per_GPa": {"HSE06": -3, "DD-r²SCAN": -2, "r²SCAN": -3}, "growth_of_its_distance_from_the_conduction_band_meV_per_GPa": {"HSE06": -15, "DD-r²SCAN": -15, "r²SCAN": -15}}, {"transition": "(+1/0)", "above_the_valence_band_eV": {"HSE06": 0.94, "DD-r²SCAN": 0.88, "r²SCAN": 0.62}, "growth_of_its_distance_from_the_valence_band_meV_per_GPa": {"HSE06": -9, "DD-r²SCAN": -10, "r²SCAN": -11}, "growth_of_its_distance_from_the_conduction_band_meV_per_GPa": {"HSE06": -8, "DD-r²SCAN": -7, "r²SCAN": -7}}], "agreement_of_the_methods": "Each of the defect's volumes and slopes has 3 methods. Of the 26 that aren't close to zero, they agree on every sign, and their range is a median 3% of the largest size. They agree on the order of the charges' volumes.", "series_in_HSE06": {"hydrostatic_pressure": {"volume_change_%": [-1.5, 0.0, 1.5], "pressure_GPa": [1.52, 0.0, -1.42], "band_gap_eV": [1.109, 1.136, 1.162], "charge_+2": {"change_in_formation_energy_meV": [157, 0, -154], "the_same_at_the_conduction_band_meV": [103, 0, -102], "mean_distance_from_O_to_its_2_nearest_Si_Å": [1.614, 1.614, 1.614], "mean_distance_from_Se_to_its_4_nearest_Si_Å": [2.473, 2.489, 2.505]}, "charge_+1": {"change_in_formation_energy_meV": [152, 0, -151], "the_same_at_the_conduction_band_meV": [125, 0, -125], "mean_distance_from_Se_to_its_4_nearest_Si_Å": [2.491, 2.507, 2.525], "mean_distance_from_O_to_its_2_nearest_Si_Å": [1.617, 1.617, 1.618]}, "charge_0": {"change_in_formation_energy_meV": [137, 0, -138], "mean_distance_from_Se_to_its_4_nearest_Si_Å": [2.504, 2.521, 2.538], "mean_distance_from_O_to_its_2_nearest_Si_Å": [1.62, 1.62, 1.62]}, "(+2/+1)_above_the_valence_band_eV": [0.573, 0.578, 0.581], "(+1/0)_above_the_valence_band_eV": [0.926, 0.941, 0.954]}, "biaxial_strain_on_(0 0 1)_unless_another_is_named": {"strain_%": [-2.0, -1.0, 0.0, 1.0, 2.0], "stress_GPa": [-3.92, -1.9, 0.0, 1.8, 3.49], "volume_change_per_unit_strain": 1.26, "band_gap_eV": [0.89, 1.015, 1.136, 0.965, 0.8], "rise_of_the_valence_top_beyond_its_mean_slope_meV": [97, 46, 0, 86, 169], "what_spin–orbit_coupling_would_add_to_that_rise_meV": [0, 0, 0, -14, -15], "charge_+2": {"plane": ["(0 1 0)", "(0 1 0)", null, "(0 0 1)", "(0 0 1)"], "change_in_formation_energy_meV": [435, 215, 0, 36, 61], "the_same_at_the_conduction_band_meV": [-57, -27, 0, -307, -612], "mean_distance_from_O_to_its_2_nearest_Si_Å": [1.613, 1.614, 1.614, 1.614, 1.615], "mean_distance_from_Se_to_its_4_nearest_Si_Å": [2.466, 2.477, 2.489, 2.503, 2.518]}, "charge_+1": {"plane": ["(0 1 0)", "(0 1 0)", null, "(0 0 1)", "(0 0 1)"], "change_in_formation_energy_meV": [272, 143, 0, -58, -131], "the_same_at_the_conduction_band_meV": [26, 22, 0, -229, -467], "mean_distance_from_Se_to_its_4_nearest_Si_Å": [2.475, 2.491, 2.507, 2.521, 2.533], "mean_distance_from_O_to_its_2_nearest_Si_Å": [1.619, 1.618, 1.617, 1.618, 1.619]}, "charge_0": {"plane": ["(0 1 0)", "(0 1 0)", null, "(0 0 1)", "(0 0 1)"], "change_in_formation_energy_meV": [90, 59, 0, -149, -323], "mean_distance_from_Se_to_its_4_nearest_Si_Å": [2.482, 2.501, 2.521, 2.532, 2.542], "mean_distance_from_O_to_its_2_nearest_Si_Å": [1.622, 1.622, 1.62, 1.621, 1.622]}, "(+2/+1)_above_the_valence_band_eV": [0.415, 0.505, 0.578, 0.484, 0.386], "(+1/0)_above_the_valence_band_eV": [0.759, 0.857, 0.941, 0.85, 0.749]}, "uniaxial_stress_along_[1 1 0]_unless_another_is_named": {"strain_%": [-1.0, 0.0, 1.0], "stress_GPa": [-1.76, 0.0, 1.7], "volume_change_per_unit_strain": 0.59, "band_gap_eV": [1.027, 1.136, 1.048], "rise_of_the_valence_top_beyond_its_mean_slope_meV": [74, 0, 40], "what_spin–orbit_coupling_would_add_to_that_rise_meV": [-13, 0, -5], "charge_+2": {"direction": ["[1 1 0]", null, "[1 -1 0]"], "change_in_formation_energy_meV": [156, 0, -36], "the_same_at_the_conduction_band_meV": [-63, 0, -212], "mean_distance_from_O_to_its_2_nearest_Si_Å": [1.615, 1.614, 1.615], "mean_distance_from_Se_to_its_4_nearest_Si_Å": [2.483, 2.489, 2.496]}, "charge_+1": {"direction": ["[1 1 0]", null, "[1 -1 0]"], "change_in_formation_energy_meV": [75, 0, -94], "the_same_at_the_conduction_band_meV": [-34, 0, -182], "mean_distance_from_Se_to_its_4_nearest_Si_Å": [2.507, 2.507, 2.523], "mean_distance_from_O_to_its_2_nearest_Si_Å": [1.617, 1.617, 1.617]}, "charge_0": {"direction": ["[1 0 1]", null, "[1 -1 0]"], "change_in_formation_energy_meV": [6, 0, -119], "mean_distance_from_Se_to_its_4_nearest_Si_Å": [2.509, 2.521, 2.53], "mean_distance_from_O_to_its_2_nearest_Si_Å": [1.622, 1.62, 1.62]}, "(+2/+1)_above_the_valence_band_eV": [0.497, 0.578, 0.52], "(+1/0)_above_the_valence_band_eV": [0.872, 0.941, 0.915]}}, "run_times": ["HSE06 relaxation and search for lower states of the perfect supercell, in the DFT code (256 atoms): 48 s on one H200.", "HSE06 relaxation and search for lower states, in the DFT code, 3 runs (257 atoms): 61 to 84 s each on one H100.", "HSE06 relaxations and searches for lower states under strain of the perfect supercell, in the DFT code, 6 runs (256 atoms): 81 to 147 s each on one H200.", "HSE06 relaxations and searches for lower states under strain, in the DFT code, 3 runs (257 atoms): 405 to 477 s each on one H100.", "DD-r²SCAN relaxation and search for lower states of the perfect supercell, in the DFT code (256 atoms): 62 s on one H200.", "DD-r²SCAN relaxation and search for lower states, in the DFT code, 3 runs (257 atoms): 73 to 93 s each on one H100.", "r²SCAN relaxation and search for lower states of the perfect supercell, in the DFT code (256 atoms): 229 s on 16 vCPUs (AMD EPYC).", "r²SCAN relaxation and search for lower states, in the DFT code, 3 runs (257 atoms): 349 to 514 s each on 16 vCPUs (AMD EPYC, AMD EPYC 9755, Intel Xeon)."]}